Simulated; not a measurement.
{"formula": "Cs4P3", "space_group": "Cmcm", "property": "Bader charges", "method": {"name": "r²SCAN+rVV10, with Bader's analysis of the density", "program": "our DFT code", "known_error": "In our tests on over 100 crystals, our DFT code's and VASP's mean charges of an element differed by 0.01 e in the median, and by about 0.3 e at most, in perchlorates, where our DFT code's match a calculation with all the electrons."}, "notes": ["Sites are numbered by element in the order of the structure's list, and are given only where an element's atoms differ by 0.05 e or more.", "A Bader charge is not an oxidation state: in a salt it's usually smaller, and in an alloy it also counts how the atoms share the space.", "Our own script averages the atoms' charges, and gives any maximum of the density on a bond between two like atoms of a non-metal or metalloid to those atoms.", "The remaining notes are on the crystal's structure and ground state.", "r²SCAN+rVV10 can choose the wrong magnetic order, or give one to a crystal that really has none."], "caution": "The crystal's structure or ground state is in some doubt; see the notes after the results.", "values": {"mean_charges_e": {"Cs": 0.69, "P": -0.93}, "charges_of_unlike_sites_e": {"P1": -0.57, "P2": -1.11}, "mean_basin_volumes_Å3": {"Cs": 37.8, "P": 34.8}}, "structure": {"cell": {"a": 5.536, "b": 12.06, "c": 15.305}, "sites": [["Cs", "4a", 0, 0, 0], ["Cs", "4c", 0, 0.0207, 0.25], ["Cs", "8f", 0, 0.3134, 0.1145], ["P", "4c", 0, 0.7159, 0.25], ["P", "8f", 0, 0.3739, 0.6264]], "relaxed_in": "r²SCAN+rVV10", "starting_structure": "a guess, made by putting other elements into another crystal's structure, and relaxing or resizing it with learned potentials"}, "ground_state": {"method": "r²SCAN+rVV10", "program": "our DFT code", "energy_above_hull_meV_per_atom": 1, "magnetic_order": "antiferromagnetic"}, "notes_on_the_results": {"notes": ["The remaining notes are on the crystal's structure and ground state.", "In r²SCAN+rVV10, a gap as narrow as this crystal's is often half the real one, or less."]}, "run_times": {"this_property": ["Our DFT code, r²SCAN+rVV10 single point with Bader charges (14 atoms, 80 k-points, spin-polarised): 70 s on 16 vCPUs (Intel Xeon)."]}}